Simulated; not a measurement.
{"material": "Fm-3m Co₂FeAl(111) on I-42m Ag₂BaGeS₄(100)", "family": "metals on semiconductors and insulators", "design": {"substrate": "Ag2BaGeS4", "film": "Co2FeAl", "fit": 1}, "method": "One abrupt interface between two stoichiometric slabs in vacuum, at 0 K, with the film strained to the substrate. Indices are on the axes of each space group's standard setting. Each crystal was relaxed beforehand in r²SCAN+rVV10 in VASP. The learned potential PET-MAD ranked its faces and endings, and with D3 chose the arrangement, and but for magnetic metals and some other magnets set the film's thinning and inner displacements and each slab's far face, which DFT holds as they are. r²SCAN+rVV10 in our DFT code (PAW, 480 eV, dipole correction) relaxed up to 6 Å on each side of the interface, and the same atoms of each slab alone, for up to three pairs of endings. The values are those of the pair with the highest work of separation less the cost of its two cuts, which is the potential's less what the bare slabs gain in DFT. Band edges are those of the unstrained bulk crystals in HSE06, plus any spin–orbit shift from r²SCAN in VASP, lined up by the atoms' potentials in each slab's middle, and followed to the interface along any field there.", "check_against_measurements": {"summary": "The barriers were compared with published measurements on 249 pairs, whatever face was measured and with a pair's two barriers related by its measured gap, and were 0.45 eV off for electrons and 0.53 for holes (root mean square), with the largest misses on wide gaps. Their differences between two substrates under one metal beat predicting none, though for electrons only narrowly without the gaps of over 5 eV, but those between two metals on one substrate didn't: they were 0.44 eV off against 0.38, though 70% of those measured at 0.2 eV or more had the right sign. The works were compared with those of 62 pairs, mostly from liquid drops on ceramics or glass and then raised by 28% (the median by which the solid metals' calculated surface energies exceed their liquids' measured surface tensions), and were 0.76 J/m² too high on average, most of all on nitrides, SiC and diamond, and their differences were worse than predicting none (1.04 against 0.54 J/m²). The dipole is unchecked. Where two metals' barriers were calculated to differ by 0.65 eV or more, the measured difference was typically a third of that, so a ranking of metals is the calculation's, and may not hold in real contacts. The 25 electron barriers that were calculated at 0.6 eV or less, with 1.5 eV or more for holes, were 0.5 eV too low on average. About a fifth of the library was added after this comparison: most of its magnets, ordered alloys and semimetals, every crystal of over 24 atoms, and those with Pr, Nd or a noble gas. Eleven electron barriers with those metals, seven of them Cr's, were then 0.77 eV off, or 0.43 without Cr on BN, which was 2.2 eV too low. Three more were stopped unfinished.", "properties": {"electron barrier": {"bar": "missed, with an error in a change of substrate of 0.63 eV, against a bar of 0.40 and 1.31 for predicting no change", "least_change_taken_as_resolved": "0.65 eV"}, "hole barrier": {"bar": "missed, with an error in a change of substrate of 0.80 eV, against a bar of 0.40 and 1.71 for predicting no change", "least_change_taken_as_resolved": "0.8 eV"}}, "failed": {"a barrier's change between two metals on one substrate": "an error of 0.44 eV, against a bar of 0.40 and 0.38 for predicting no change", "work of separation": "an error in a change of 1.04 J/m², against a bar of 0.45 and 0.54 for predicting no change"}}, "known_limit": "Against measurements of liquid metals on crystals with a gap, this method's works of separation did worse than predicting no change. They are those of ideal, clean faces, and can be many times the measured ones, above all on diamond, SiC and nitrides. Our DFT code often warns that a k-mesh, which is shifted off Γ, lacks the crystal's symmetry. For 107 bulk crystals with that warning, the HSE06 gaps were within 0.1 eV of VASP's. Its effect on the slabs is untested.", "warnings": ["Nothing tests how far the two crystals would react in time, or whether this interface could be grown. Other faces, endings or oxygen contents can give very different values."], "caution": "Some of these results are doubtful; see the notes after them.", "substrate": {"formula": "Ag2BaGeS4", "space_group": "I-42m", "lattice_lengths_A": [6.813, 6.813, 8.001], "face": "(100)", "cells_in_the_ending": 1, "outer_planes_before_relaxing": "S₂, Ag₂BaGe at 1.3 Å, S₂ at 2.6 Å", "on_the_relaxed_bare_face": "each element's outermost atom lies at a depth of 0.0 Å for S, 1.2 Å for Ge, 1.4 Å for Ag and 1.4 Å for Ba", "hse06_gap_eV": 1.63, "r2scan_rvv10_gap_without_spin_orbit_coupling_eV": 0.98, "spin_orbit_coupling_included": true, "bare_ionisation_energy_eV": 5.48, "bare_electron_affinity_eV": 3.86}, "film": {"formula": "Co2FeAl", "space_group": "Fm-3m", "lattice_lengths_A": [5.644, 5.644, 5.644], "face": "(111)", "cells_in_the_ending": 1, "outer_planes_before_relaxing": "Co, Fe at 0.8 Å, Co at 1.6 Å, Al at 2.4 Å", "on_the_relaxed_bare_face": "each element's outermost atom lies at a depth of 0.0 Å for Co, 0.8 Å for Fe and 2.4 Å for Al", "note": "The lattice lengths are the unstrained crystal's, and the bare levels the strained film's.", "bare_work_function_eV": 4.02}, "fit": "4 cells of Co₂FeAl(111) on 1 of Ag₂BaGeS₄(100), with [1-21] along [010], in 54.5 Å² and 120 atoms; the film is strained by +0.2% and −1.4% in the plane and +0.7% along its normal", "values": {"electron_barrier_eV": 1.04, "hole_barrier_eV": 0.59, "work_of_separation_J_per_m2": 1.98, "shortest_distance_across_A": 2.16, "interface_dipole_eV": -0.87}, "standard_errors": {}, "definitions": {"electron_barrier_eV": "The substrate's conduction edge less the Fermi level.", "hole_barrier_eV": "The Fermi level less the substrate's valence edge.", "work_of_separation_J_per_m2": "The energy to part the interface into two relaxed slabs, with the film still strained.", "shortest_distance_across_A": "The shortest distance between an atom of the substrate and one of the film.", "interface_dipole_eV": "How far joining raises the film's levels against the substrate's, from where a common vacuum level puts them."}, "search": ["the learned potential PET-MAD, with D3's dispersion, relaxed 30 placings of 3 pairs of endings, and has a work of separation of 2.16 J/m² for this one", "Ag₂BaGeS₄ ends, before relaxing and in one cell of its face, in S₂, Ag₂BaGe at 1.3 Å, S₂ at 2.6 Å", "Co₂FeAl ends, before relaxing and in one cell of its face, in Co, Fe at 0.8 Å, Co at 1.6 Å, Al at 2.4 Å", "the potential has no spin, and was given Ni in place of Co and Cr in place of Fe", "in the search, ferromagnetic Co₂FeAl kept its bulk's structure throughout"], "other_endings": ["in the same DFT with Co₂FeAl ending in Fe, Co at 0.8 Å, Al at 1.6 Å, Co at 2.4 Å, which ranks 0.42 J/m² behind: electron barrier 0.97 eV, hole barrier 0.65 eV, dipole −0.57 eV and work of separation 1.78 J/m², with a bare work function of 4.25 eV for Co₂FeAl and Co–S nearest across (its joined cell's furthest atom, of S, moved 1.76 Å; less sure, for a rearranged joined cell and the start of a reaction or of mixing)", "in the same DFT with Co₂FeAl ending in Al, Co at 0.8 Å, Fe at 1.6 Å, Co at 2.4 Å, which ranks 0.66 J/m² behind: electron barrier 0.84 eV, hole barrier 0.79 eV, dipole −0.28 eV and work of separation 1.35 J/m², with a bare work function of 4.42 eV for Co₂FeAl and Co–S nearest across (its joined cell's furthest atom, of Ag, moved 1.43 Å; less sure, for a rearranged joined cell)"], "bonding": "shortest distance across 2.16 Å (Co–S, the film's atom first); contacts within 1.17 times their covalent radii and 0.7 Å of both atoms' shortest: Co–S 11.0 per nm² at 2.16–2.61 Å, Fe–S 5.5 per nm² at 2.36–2.73 Å, Co–Ge 3.7 per nm² at 2.56 Å, Co–Ag 9.2 per nm² at 2.57–2.91 Å, Fe–Ge 1.8 per nm² at 2.66 Å, Fe–Ag 7.3 per nm² at 2.87–3.12 Å, Fe–Ba 1.8 per nm² at 3.66 Å", "structure": {"cell_A": [[6.813, 0.0, 0.0], [0.0, 8.001, 0.0], [0.0, 0.0, 50.4]], "symbols": "S S Ag Ag Ba Ge S S S S Ag Ag Ba Ge S S S S Ag Ag Ba Ge S S S S Ag Ag Ba Ge S S S S Ag Ag Ba Ge S S S S Ag Ag Ba Ge S S S S Ag Ag Ba Ge S S Al Co Fe Co Al Co Fe Co Al Co Fe Co Al Co Fe Co Al Co Fe Co Al Co Fe Co Al Co Fe Co Al Co Fe Co Al Co Fe Co Al Co Fe Co Al Co Fe Co Al Co Fe Co Al Co Fe Co Al Co Fe Co Al Co Fe Co Al Co Fe Co", "substrate_atoms": 56, "positions_from_the_learned_potential_A": [[5.57, 5.39, 7.16], [1.23, 2.61, 7.16], [3.25, 2.58, 8.56], [3.55, 5.42, 8.56], [0.0, 8.0, 8.59], [6.81, 4.0, 8.35], [5.45, 2.77, 9.69], [1.36, 5.23, 9.69], [2.09, 1.25, 10.66], [4.72, 6.75, 10.66], [0.04, 6.13, 11.89], [6.77, 1.87, 11.89], [3.41, 4.0, 11.98], [3.41, 0.0, 11.93], [2.11, 6.75, 13.23], [4.7, 1.25, 13.23], [5.52, 5.25, 14.05], [1.29, 2.75, 14.05], [3.41, 2.0, 15.34], [3.41, 6.0, 15.34], [0.0, 0.0, 15.34], [0.0, 4.0, 15.34], [5.52, 2.75, 16.64], [1.29, 5.25, 16.64], [2.11, 1.25, 17.46], [4.7, 6.75, 17.46], [0.0, 6.0, 18.75], [0.0, 2.0, 18.75], [3.41, 4.0, 18.75], [3.41, 0.0, 18.75], [2.11, 6.75, 20.04], [4.7, 1.25, 20.04], [5.52, 5.25, 20.86], [1.29, 2.75, 20.86], [3.41, 2.0, 22.16], [3.41, 6.0, 22.16], [0.0, 0.0, 22.16], [0.0, 4.0, 22.16], [5.52, 2.75, 23.45], [1.29, 5.25, 23.45], [2.11, 1.25, 24.27], [4.7, 6.75, 24.27], [6.81, 5.53, 25.55], [0.1, 2.37, 25.68], [3.4, 4.0, 25.63], [3.45, 0.03, 25.53], [2.26, 6.71, 26.85], [4.65, 1.39, 26.74], [5.64, 5.16, 27.69], [1.32, 2.76, 27.99], [2.69, 0.94, 29.78], [3.86, 6.63, 28.91], [6.75, 7.98, 28.37], [6.73, 3.97, 29.4], [4.79, 2.61, 29.71], [2.61, 4.92, 30.43], [5.02, 4.89, 43.24], [6.16, 2.89, 42.42], [3.89, 2.89, 41.6], [5.02, 4.89, 40.78], [6.16, 2.89, 39.96], [3.89, 2.89, 39.14], [5.02, 4.89, 38.32], [6.16, 2.89, 37.5], [3.89, 2.89, 36.68], [5.02, 4.89, 35.86], [6.16, 2.89, 35.04], [3.89, 2.89, 34.22], [5.02, 4.89, 33.4], [6.16, 2.89, 32.58], [3.89, 2.89, 31.76], [5.02, 4.89, 30.94], [5.02, 0.89, 43.24], [6.16, 6.89, 42.42], [3.89, 6.89, 41.6], [5.02, 0.89, 40.78], [6.16, 6.89, 39.96], [3.89, 6.89, 39.14], [5.02, 0.89, 38.32], [6.16, 6.89, 37.5], [3.89, 6.89, 36.68], [5.02, 0.89, 35.86], [6.16, 6.89, 35.04], [3.89, 6.89, 34.22], [5.02, 0.89, 33.4], [6.16, 6.89, 32.58], [3.89, 6.89, 31.76], [5.02, 0.89, 30.94], [1.62, 6.89, 43.24], [2.75, 4.89, 42.42], [0.48, 4.89, 41.6], [1.62, 6.89, 40.78], [2.75, 4.89, 39.96], [0.48, 4.89, 39.14], [1.62, 6.89, 38.32], [2.75, 4.89, 37.5], [0.48, 4.89, 36.68], [1.62, 6.89, 35.86], [2.75, 4.89, 35.04], [0.48, 4.89, 34.22], [1.62, 6.89, 33.4], [2.75, 4.89, 32.58], [0.48, 4.89, 31.76], [1.62, 6.89, 30.94], [1.62, 2.89, 43.24], [2.75, 0.89, 42.42], [0.48, 0.89, 41.6], [1.62, 2.89, 40.78], [2.75, 0.89, 39.96], [0.48, 0.89, 39.14], [1.62, 2.89, 38.32], [2.75, 0.89, 37.5], [0.48, 0.89, 36.68], [1.62, 2.89, 35.86], [2.75, 0.89, 35.04], [0.48, 0.89, 34.22], [1.62, 2.89, 33.4], [2.75, 0.89, 32.58], [0.48, 0.89, 31.76], [1.62, 2.89, 30.94]], "relaxed_positions_A": [[5.57, 5.39, 7.16], [1.23, 2.61, 7.16], [3.25, 2.58, 8.56], [3.55, 5.42, 8.56], [0.0, 8.0, 8.59], [6.81, 4.0, 8.35], [5.45, 2.77, 9.69], [1.36, 5.23, 9.69], [2.09, 1.25, 10.66], [4.72, 6.75, 10.66], [0.04, 6.13, 11.89], [6.77, 1.87, 11.89], [3.41, 4.0, 11.98], [3.41, 0.0, 11.93], [2.11, 6.75, 13.23], [4.7, 1.25, 13.23], [5.52, 5.25, 14.05], [1.29, 2.75, 14.05], [3.41, 2.0, 15.34], [3.41, 6.0, 15.34], [0.0, 0.0, 15.34], [0.0, 4.0, 15.34], [5.52, 2.75, 16.64], [1.29, 5.25, 16.64], [2.11, 1.25, 17.46], [4.7, 6.75, 17.46], [0.0, 6.0, 18.75], [0.0, 2.0, 18.75], [3.41, 4.0, 18.75], [3.41, 0.0, 18.75], [2.11, 6.75, 20.04], [4.7, 1.25, 20.04], [5.52, 5.25, 20.86], [1.29, 2.75, 20.86], [3.41, 2.0, 22.16], [3.41, 6.0, 22.16], [0.0, 0.0, 22.16], [0.0, 4.0, 22.16], [5.52, 2.75, 23.45], [1.29, 5.25, 23.45], [2.11, 1.25, 24.27], [4.7, 6.75, 24.27], [6.79, 5.53, 25.55], [0.1, 2.32, 25.66], [3.39, 4.0, 25.63], [3.44, 0.03, 25.53], [2.24, 6.71, 26.85], [4.67, 1.38, 26.73], [5.62, 5.19, 27.71], [1.31, 2.73, 27.99], [2.67, 1.03, 29.83], [3.8, 6.67, 28.95], [6.74, 7.98, 28.43], [6.68, 3.93, 29.36], [4.77, 2.62, 29.7], [2.57, 5.02, 30.49], [5.07, 4.93, 43.28], [6.2, 2.93, 42.46], [3.93, 2.93, 41.64], [5.07, 4.93, 40.82], [6.2, 2.93, 40.0], [3.93, 2.93, 39.18], [5.07, 4.93, 38.36], [6.2, 2.93, 37.54], [3.93, 2.93, 36.72], [5.06, 4.94, 35.89], [6.19, 2.94, 35.08], [3.91, 2.94, 34.26], [5.04, 4.95, 33.43], [6.18, 2.93, 32.61], [3.92, 2.89, 31.88], [4.94, 4.9, 30.96], [5.07, 0.93, 43.28], [6.2, 6.93, 42.46], [3.93, 6.93, 41.64], [5.07, 0.93, 40.82], [6.2, 6.93, 40.0], [3.93, 6.93, 39.18], [5.07, 0.93, 38.36], [6.2, 6.93, 37.54], [3.93, 6.93, 36.72], [5.06, 0.93, 35.9], [6.19, 6.93, 35.08], [3.91, 6.93, 34.25], [5.05, 0.93, 33.47], [6.19, 6.96, 32.5], [3.93, 6.98, 31.81], [5.07, 0.91, 31.08], [1.66, 6.93, 43.28], [2.8, 4.93, 42.46], [0.53, 4.93, 41.64], [1.66, 6.93, 40.82], [2.8, 4.93, 40.0], [0.53, 4.93, 39.18], [1.66, 6.93, 38.36], [2.8, 4.93, 37.54], [0.53, 4.93, 36.72], [1.65, 6.94, 35.9], [2.78, 4.94, 35.1], [0.5, 4.94, 34.24], [1.63, 6.94, 33.48], [2.75, 4.94, 32.65], [0.38, 4.94, 31.77], [1.64, 6.95, 31.08], [1.66, 2.93, 43.28], [2.8, 0.93, 42.46], [0.53, 0.93, 41.64], [1.66, 2.93, 40.82], [2.8, 0.93, 40.0], [0.53, 0.93, 39.18], [1.66, 2.93, 38.36], [2.8, 0.93, 37.54], [0.53, 0.93, 36.72], [1.65, 2.94, 35.9], [2.78, 0.93, 35.09], [0.51, 0.94, 34.28], [1.64, 2.94, 33.46], [2.77, 0.93, 32.59], [0.53, 0.96, 31.9], [1.59, 3.04, 31.03]], "largest_force_eV_per_A": 0.065}, "notes_on_the_results": {"warnings": ["The joined cell has rearranged, moving an atom of Ag in Ag₂BaGeS₄ by 1.5 Å, and another search could end elsewhere.", "The crystals have begun to react or mix, and the values include that. These atoms have lost at least half of their shortest bonds to their own crystal, and are bonded to the other: 1 S of Ag₂BaGeS₄ (from Ge to Co)."]}, "run_times": ["structure search with the learned potential PET-MAD and D3 (120 atoms): 270 s on 16 vCPUs (AMD EPYC).", "r²SCAN+rVV10 potentials and edges of a bulk crystal in our DFT code (8 atoms): 5 s on 16 vCPUs (AMD EPYC).", "HSE06 band edges of a bulk crystal in our DFT code (8 atoms): 12 s on 16 vCPUs (AMD EPYC).", "r²SCAN+rVV10 relaxation of a slab in our DFT code, 8 runs (56 to 120 atoms): 33 to 4,036 s each on 16 vCPUs (AMD EPYC, Intel Xeon).", "r²SCAN+rVV10 single point of a slab in our DFT code, 3 runs (120 atoms): 448 to 743 s each on 60 vCPUs (AMD EPYC, Intel Xeon).", "r²SCAN+rVV10 single point of a slab in our DFT code, 4 runs (56 to 64 atoms): 59 to 559 s each on 16 vCPUs (AMD EPYC)."]}